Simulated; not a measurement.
{"title": "Electromigration barriers: the Pt vacancy in Pt2Si", "crystal": {"formula": "Pt2Si", "structure": "space group I4/mmm", "space group": "I4/mmm (139)", "r²SCAN conventional cell's edges in Å, and its angles": [3.944, 3.944, 5.959, 90.0, 90.0, 90.0]}, "method": "Plane-wave PAW DFT in our DFT code, in a periodic cell of 96 sites, at the perfect crystal's lattice at 0 K, with no spin–orbit coupling or zero-point energy. The learned potential PET-MAD proposed the starting structures, and gives none of the values. Structures and vibrations are r²SCAN's, without spin, with 0.25 eV of Gaussian smearing and k-points about 0.20 Å⁻¹ apart. Energies are single points on an interpolated mesh that is three times as fine, extrapolated from 0.15 eV of smearing to none, each with a search for lower electronic and magnetic states at 0.40 Å⁻¹. PBEsol and RPBE take those structures, scaled to their own volumes of the crystal. The smooth cutoff's middle is 570 eV in r²SCAN and 360 eV in the others. Each energy is corrected to zero pressure, by r²SCAN's stress and bulk modulus.", "lab_check": "This method missed its lab check. The main method differed from the measured values of 12 energies of vacancies' formation and migration by 12% on average; 5 elements' activation energies of self-diffusion by 3% on average; 5 elements' diffusion coefficients at high temperatures by a factor of 6.9 on average (all too low); 7 tracers' activation energies in compounds by 27% on average (5 too high); and 4 tracers' diffusion coefficients in compounds by a factor of 110 on average (all too low). Those are in Al, Co, Cu, Mo, MoSi2, Ni2Si, Ni3Al, NiAl, TiAl and W, and we found no firm value for Ru, Rh or Ir. Only the compounds' tracers were outside our limits. Compounds were taken as exactly stoichiometric, though a slight excess of one element can move their energies by more than these misses.", "our_tests": "In r²SCAN, in five or six crystals of high symmetry, cells of over twice the size moved 24 single defects' formation energies by 2% on average (0.13 eV at most), and 10 vacancies' barriers by 2% (0.08 eV). One of those cells' 9 searches for an interstitial missed its lowest form, by 0.2 eV. Denser k-points moved such energies by under 1% on average, and prefactors by up to threefold. A second search, on another potential, repeated 20 of 20 defects' barriers, and VASP's single points differed on 13 by under 1% on average (0.04 eV at most). A search can still miss a lower form or route. ", "about": "As this defect travels it carries 1 Pt atom the other way. A migration barrier is the highest saddle of the lowest route found on which the defect advances without end, over the lowest form that has the same atoms, which needn't lie on that route. How much it carries depends on its number too, so the activation energy adds its formation energy, with atoms taken from or given to the bulk. That is an effective energy at 300 °C, with the chemical potentials that the bulk's single defects set at the exact composition. Rates are from classical harmonic transition-state theory, with the forms in equilibrium with each other, and are poor for barriers under about 0.15 eV. All methods use r²SCAN's vibrations of all the free atoms, in which any mode under 1.0 THz counts as that, but for a saddle's unstable one. Diffusion is that of a walk on the listed hops. A hop with no prefactor of its own takes that of r²SCAN's limiting one, and a form with no vibrations of its own takes the entropy of r²SCAN's lowest. The walk's count of parallel paths can be threefold off. The temperatures stand for a working chip, an accelerated test and the hottest step in making its wiring, at zero pressure. The current's force isn't calculated here. Lengths are in Å, volumes in Å³, charges in e and moments in μB. Bader charges are rough, and are left out where the program found their basins unstable.", "search": {"about": "The potential tried hops of near atoms of either element into an empty site, and of two in a chain where one alone fell back. The defect had to stay within about 5 Å across, with at most three further misplaced atoms or empty sites. It sought no saddle over 7 eV. r²SCAN screened the likely hops by single points, and refined the lowest routes by climbing-image elastic bands.", "on the potential": {"forms": 14, "elastic bands": 72}, "in r²SCAN": {"single points": 10, "relaxations": 7, "elastic bands": 6}}, "effective formation energy of its lowest form, eV": {"r²SCAN": 1.16, "PBEsol": 1.29, "RPBE": 1.05, "spread": "0.25 eV, or 21% of their mean size"}, "supercell": [[0.0, 0.0, -11.9184], [-7.8876, 7.8876, 5.9592], [7.8876, 7.8876, -5.9592]], "perfect crystal, in r²SCAN": {"Si": {"mean Bader charge": 1.6, "mean Bader volume": 7.7}, "Pt": {"mean Bader charge": -0.8, "mean Bader volume": 19.3}}, "forms, with energies over each method's lowest": [{"form": 1, "energy, eV": {"r²SCAN": 0.0, "PBEsol": 0.0, "RPBE": 0.0}, "in r²SCAN": {"parts": [{"part": "Pt vacancy", "neighbours": {"Si": "4 at 2.35", "Pt": "4 at 2.75, 2 at 2.99"}, "neighbours in the perfect cell": {"Si": "4 at 2.47", "Pt": "4 at 2.79, 2 at 2.98"}, "neighbours' mean Bader charges": {"Si": 1.5, "Pt": -0.95}}], "structure": {"elements, in order": "Si32Pt63", "positions": [[-1.9719, 2.0752, -8.8795], [0.0055, 0.0086, -5.9723], [1.9636, 1.9664, -8.9255], [3.9417, 3.9439, -11.9179], [5.9157, 5.9226, -14.8973], [-3.8394, 3.9433, -6.0183], [-1.9717, 5.8122, -8.8806], [-1.9717, 1.9629, -2.9833], [-0.1037, 3.9445, -6.0185], [1.9635, 5.9217, -8.9255], [3.9382, 7.8961, -11.9314], [-0.0095, 0.0114, 0.013], [1.9606, 1.9814, -2.9929], [3.9367, 3.9434, -5.9597], [5.9156, 5.9178, -8.9395], [-5.9043, 5.9062, -2.9928], [-3.9493, 7.879, -5.9727], [-1.972, 9.8519, -8.9382], [-3.954, 3.9438, 0.0034], [-1.9718, 5.9258, -2.9829], [0.0056, 7.8799, -5.9727], [1.9835, 9.8693, -8.9521], [0.0099, 3.9436, 0.0034], [1.9606, 5.9062, -2.9927], [3.9537, 7.899, -5.9461], [-5.9071, 5.9215, 2.9935], [-3.9343, 7.8757, 0.0132], [-1.9719, 9.8578, -2.98], [0.0016, 11.8319, -5.9586], [-0.0095, 7.8757, 0.0132], [1.9804, 9.854, -2.966], [0.0073, 11.8311, -0.0005], [-0.0271, 1.9991, -7.449], [-0.007, 1.9736, -4.4829], [-5.9165, 7.8866, 1.4899], [1.9539, 3.9442, -7.4484], [-3.9475, 9.8586, -1.4842], [3.9415, 5.918, -10.4286], [-1.9721, 11.8316, -4.4693], [5.9157, 7.9051, -13.4088], [0.0008, 13.807, -7.4546], [-3.9364, 5.9146, -4.4821], [-1.9713, 3.9447, -4.4609], [-1.972, 7.8696, -7.4495], [-0.0268, 5.8894, -7.4488], [-1.9721, 3.9441, -1.4899], [-0.0101, 1.9821, -1.49], [-0.007, 5.9153, -4.4823], [1.9492, 3.9438, -4.5051], [1.9881, 7.9039, -7.4489], [3.9402, 5.9165, -7.4432], [3.9513, 9.861, -10.4414], [5.9157, 7.8825, -10.4393], [-0.0012, 1.9787, -10.4156], [-5.9147, 7.8885, -4.4694], [1.9733, 3.9438, -1.498], [-3.9447, 9.8558, -7.4544], [3.9427, 5.9164, -4.4695], [-1.9718, 11.8312, 1.49], [5.9159, 7.8862, -7.441], [0.0036, 13.8039, -1.4841], [-5.9001, 7.872, -1.4898], [-3.934, 5.9057, -1.49], [-3.9461, 9.8574, -4.4695], [-1.9718, 7.8938, -4.4804], [-1.9721, 11.8313, -7.4509], [0.0008, 9.8561, -7.4546], [-3.9428, 5.9081, 1.503], [-1.9721, 3.9429, 1.4808], [-1.9719, 7.8892, -1.4816], [-0.0101, 5.9056, -1.4899], [0.0023, 9.8578, -4.4693], [1.9712, 7.8889, -4.4695], [1.9702, 11.8315, -7.4571], [3.954, 9.8697, -7.4489], [-0.001, 5.9081, -10.4155], [1.9774, 3.9438, -10.4175], [1.9562, 7.8717, -1.4897], [3.9429, 5.9192, -13.4137], [3.945, 9.8665, -4.4566], [5.9158, 7.9099, -4.4338], [-5.9316, 7.9036, 4.4696], [-3.9165, 5.8883, -7.4488], [-3.9446, 9.858, 1.4896], [-1.9718, 7.8647, 1.5253], [-1.9718, 11.8314, -1.488], [0.0038, 9.8587, -1.4842], [0.0021, 13.8058, -4.469], [1.9661, 11.8317, -4.4582], [0.001, 9.8582, -10.4287], [1.9728, 7.8868, -10.4283], [1.9899, 11.8314, -1.4889], [3.9707, 9.886, -13.4084], [0.0011, 13.8041, -10.4288], [1.9948, 11.8315, -10.4644]]}}}, {"form": 2, "energy, eV": {"r²SCAN": 1.14, "PBEsol": 1.08, "RPBE": 1.0}, "in r²SCAN": {"parts": ["Pt vacancy"], "other atoms far off any site, with that distance": [["Pt", 1.78]]}}, {"form": 3, "energy, eV": {"r²SCAN": 1.52, "PBEsol": 1.45, "RPBE": 1.31}, "in r²SCAN": {"parts": ["Pt vacancy"], "other atoms far off any site, with that distance": [["Pt", 1.9]]}}, {"form": 4, "energy, eV": {"r²SCAN": 1.59, "PBEsol": 1.55, "RPBE": 1.42}, "in r²SCAN": {"parts": ["Pt vacancy"], "other atoms far off any site, with that distance": [["Pt", 1.35], ["Si", 1.15]]}}], "hops, with energies likewise": [{"hop": 1, "from form": 1, "to form": 2, "moves": ["Pt goes 1.75 Å, from Pt's site to off the sites"], "saddle, eV": {"r²SCAN": 1.27, "PBEsol": 1.3, "RPBE": 1.11}, "r²SCAN Vineyard prefactor from form 1, THz": 4.6}, {"hop": 2, "from form": 1, "to form": 4, "moves": ["Pt goes 1.32 Å, from Pt's site to off the sites", "Si goes 1.32 Å along about ⟨02-1⟩, from Si's site to off the sites"], "saddle, eV": {"r²SCAN": 1.61, "PBEsol": 1.58, "RPBE": 1.42}}, {"hop": 3, "from form": 3, "to form": 1, "moves": ["Pt goes 1.91 Å along about ⟨10-1⟩, from off the sites to Pt's site"], "saddle, eV": {"r²SCAN": 1.82, "PBEsol": 1.84, "RPBE": 1.58}, "r²SCAN Vineyard prefactor from form 1, THz": 14.0}], "directions": {"in the basal plane": {"the hops in one period of r²SCAN's route, each in some orientation and sense": [1, 1, 1, 1], "limiting hop": {"r²SCAN": 1, "PBEsol": 1, "RPBE": 1}, "migration barrier, eV": {"r²SCAN": 1.27, "PBEsol": 1.3, "RPBE": 1.11, "spread": "0.20 eV, or 16% of their mean size"}, "activation energy, with its formation, eV": {"r²SCAN": 2.43, "PBEsol": 2.59, "RPBE": 2.15, "spread": "0.44 eV, or 19% of their mean size"}, "r²SCAN migration volume": 3.3, "rates": {"r²SCAN unstable mode, i THz": 1.7, "r²SCAN Vineyard prefactor from form 1, in the fixed cell, THz": 4.6, "prefactor with thermal expansion, as used, THz": 19.0, "log10 of the passages over one such saddle each way, per second, over the number of defects in the lowest form": {"100 °C": {"r²SCAN": -3.9, "PBEsol": -4.3, "RPBE": -1.6, "spread": 2.7}, "300 °C": {"r²SCAN": 2.1, "PBEsol": 1.9, "RPBE": 3.6, "spread": 1.7}, "400 °C": {"r²SCAN": 3.8, "PBEsol": 3.5, "RPBE": 5.0, "spread": 1.5}}}, "log10 of the defect's own diffusion coefficient at 300 °C, in cm²/s": {"r²SCAN": -13.0, "PBEsol": -13.3, "RPBE": -11.5}, "limiting saddle, in r²SCAN": {"moving atoms": [{"element": "Pt", "off the straight line": 0.05, "neighbours": {"Si": "1 at 2.31, 1 at 2.33, 1 at 2.51", "Pt": "1 at 2.69, 1 at 2.76, 1 at 2.94"}, "Bader charge": -0.99, "Bader volume": 22.3}], "structure": {"elements, in order": "Si32Pt63", "positions": [[-2.0339, 1.9978, -9.0236], [0.0075, -0.0127, -5.9534], [1.9306, 1.9748, -8.9151], [3.9415, 3.9483, -11.9159], [5.9203, 5.8816, -14.9104], [-4.0007, 4.1047, -5.9018], [-1.9641, 5.8201, -8.8952], [-1.9549, 1.9577, -2.9725], [-0.0813, 3.9574, -6.004], [1.9627, 5.9193, -8.9498], [3.9684, 8.0421, -12.0151], [-0.0075, 0.0052, 0.0003], [1.9652, 1.9816, -2.9887], [3.9317, 3.9393, -5.9669], [5.9024, 5.9083, -8.9565], [-5.9282, 5.9236, -2.9668], [-3.9535, 7.8878, -5.9703], [-1.9729, 9.8514, -8.942], [-3.9543, 3.9509, -0.0126], [-1.9604, 5.9193, -2.9752], [-0.0006, 7.8723, -5.9624], [1.9392, 9.8405, -8.9258], [0.0034, 3.9455, -0.0045], [1.9693, 5.9167, -2.9727], [3.9414, 7.8673, -5.9723], [-5.9045, 5.9018, 2.996], [-3.938, 7.8924, 0.0142], [-1.9679, 9.8595, -2.9763], [0.0052, 11.8126, -5.9412], [0.0124, 7.884, -0.0035], [2.06, 9.8348, -2.9558], [0.0335, 11.8251, -0.0261], [-0.0812, 2.0001, -7.4345], [-0.0014, 1.9754, -4.4738], [-5.9151, 7.8829, 1.4992], [1.9389, 3.94, -7.4561], [-3.9541, 9.8608, -1.4904], [3.9403, 5.9377, -10.4664], [-1.9731, 11.8248, -4.4694], [5.9892, 7.7914, -13.4222], [0.0295, 13.7548, -7.4456], [-3.948, 5.9602, -4.4213], [-1.9781, 3.9493, -4.469], [-1.9738, 7.8722, -7.45], [-0.0325, 5.886, -7.4563], [-1.9868, 3.9389, -1.5028], [-0.0134, 1.9835, -1.4876], [-0.0042, 5.9149, -4.4737], [1.9536, 3.9464, -4.4927], [1.975, 7.8824, -7.4506], [3.9338, 5.8993, -7.466], [3.9284, 9.8649, -10.3138], [5.9062, 7.8839, -10.4299], [-0.0168, 1.9803, -10.4208], [-5.9311, 7.9014, -4.4615], [1.9727, 3.9451, -1.4943], [-3.9491, 9.8555, -7.45], [3.9429, 5.9017, -4.4701], [-1.9658, 11.8208, 1.4695], [5.9111, 7.8754, -7.4542], [0.004, 13.7976, -1.4963], [-5.926, 7.8919, -1.4761], [-3.9434, 5.9234, -1.4737], [-3.9542, 9.8589, -4.46], [-1.9713, 7.8996, -4.4665], [-1.9765, 11.8209, -7.4426], [-0.0092, 9.8468, -7.4374], [-3.9405, 5.9141, 1.4912], [-1.9819, 3.9541, 1.4564], [-1.9652, 7.8967, -1.481], [-0.0124, 5.9037, -1.4873], [0.0172, 9.8483, -4.4474], [1.9737, 7.8732, -4.4699], [1.9783, 11.8127, -7.4392], [3.9462, 9.854, -7.4608], [-0.0032, 5.9119, -10.4315], [1.9723, 3.9429, -10.4283], [2.0011, 7.9118, -1.4955], [3.941, 5.9285, -13.405], [3.9181, 9.8556, -4.5295], [5.8992, 7.8855, -4.4759], [-5.9396, 7.9037, 4.4685], [-3.9195, 5.9198, -7.4819], [-3.9462, 9.8598, 1.4886], [-1.9667, 7.8704, 1.5092], [-1.9656, 11.826, -1.4963], [0.03, 9.8594, -1.4981], [0.0036, 13.7968, -4.4587], [1.9736, 11.824, -4.4601], [0.0004, 9.8568, -10.4397], [1.9813, 7.8855, -10.452], [2.05, 11.7831, -1.5124], [4.932, 10.1976, -12.8664], [-0.0092, 13.8062, -10.4453], [1.9578, 11.8416, -10.4053]]}}}, "along c": {"the hops in one period of r²SCAN's route, each in some orientation and sense": [3, 1, 1, 3], "limiting hop": {"r²SCAN": 3, "PBEsol": 3, "RPBE": 3}, "migration barrier, eV": {"r²SCAN": 1.82, "PBEsol": 1.84, "RPBE": 1.58, "spread": "0.26 eV, or 15% of their mean size"}, "activation energy, with its formation, eV": {"r²SCAN": 2.99, "PBEsol": 3.13, "RPBE": 2.62, "spread": "0.51 eV, or 18% of their mean size"}, "r²SCAN migration volume": 4.6, "rates": {"r²SCAN unstable mode, i THz": 2.2, "r²SCAN Vineyard prefactor from form 1, in the fixed cell, THz": 14.0, "prefactor with thermal expansion, as used, THz": 100.0, "log10 of the passages over one such saddle each way, per second, over the number of defects in the lowest form": {"100 °C": {"r²SCAN": -10.6, "PBEsol": -10.9, "RPBE": -7.3, "spread": 3.6}, "300 °C": {"r²SCAN": -2.0, "PBEsol": -2.2, "RPBE": 0.2, "spread": 2.4}, "400 °C": {"r²SCAN": 0.4, "PBEsol": 0.2, "RPBE": 2.2, "spread": 2.0}}}, "log10 of the defect's own diffusion coefficient at 300 °C, in cm²/s": {"r²SCAN": -17.1, "PBEsol": -17.2, "RPBE": -14.9}, "limiting saddle, in r²SCAN": {"moving atoms": [{"element": "Pt", "off the straight line": 0.09, "neighbours": {"Si": "2 at 2.30, 1 at 2.59", "Pt": "2 at 2.69"}, "Bader charge": -0.97, "Bader volume": 22.1}], "structure": {"elements, in order": "Si32Pt63", "positions": [[-1.7902, 1.9719, -8.7824], [0.0772, -0.1377, -5.9247], [1.9106, 1.9719, -8.9177], [3.9213, 3.9174, -11.9191], [5.8989, 5.8826, -14.9233], [-3.9459, 3.9671, -5.9566], [-1.9887, 5.9489, -8.9641], [-1.9137, 1.972, -3.0261], [0.0775, 4.0816, -5.9248], [1.9786, 5.9106, -8.9258], [3.9417, 7.8644, -11.9158], [-0.013, -0.006, 0.001], [1.8699, 1.9719, -3.0342], [3.9037, 3.9542, -5.9631], [5.896, 5.94, -8.9488], [-5.909, 5.9208, -2.9665], [-3.9663, 7.914, -5.9599], [-1.9876, 9.8595, -8.9483], [-3.9175, 3.9046, 0.0119], [-1.9916, 5.8914, -2.9896], [0.0013, 7.9007, -5.9551], [1.9834, 9.8595, -8.944], [-0.013, 3.9498, 0.001], [1.9805, 5.9152, -2.9788], [3.9701, 7.9269, -5.9473], [-5.9071, 5.9162, 2.9804], [-3.9839, 7.8773, -0.0039], [-1.9878, 9.8595, -2.9689], [0.0013, 11.8183, -5.9551], [-0.0054, 7.8938, -0.0034], [1.9895, 9.8595, -2.9706], [-0.0054, 11.8252, -0.0034], [-0.6877, 1.972, -6.4435], [-2.0478, 4.0525, -7.4784], [-5.9189, 7.888, 1.5288], [1.9395, 3.916, -7.4638], [-3.9726, 9.8595, -1.4849], [3.9329, 5.9046, -10.428], [-1.9831, 11.8246, -4.464], [5.8399, 7.7789, -13.4374], [0.0, 13.7759, -7.4674], [-3.9547, 5.9268, -4.4688], [-1.9363, 3.9075, -4.4934], [-1.9788, 7.9044, -7.4506], [0.0, 5.9431, -7.4674], [-1.9586, 3.9335, -1.5012], [-0.0145, 1.9719, -1.5083], [-0.0012, 5.9416, -4.4298], [1.9687, 3.9434, -4.4304], [1.9858, 7.9012, -7.4424], [3.9521, 5.9391, -7.4393], [3.9539, 9.8595, -10.4464], [5.9513, 7.924, -10.4525], [0.0125, 1.9719, -10.4247], [-5.9335, 7.8875, -4.4669], [1.9377, 3.9256, -1.4911], [-3.9758, 9.8595, -7.4787], [3.9654, 5.9515, -4.4881], [-1.9923, 11.8197, 1.468], [5.9291, 7.8979, -7.4604], [-0.0099, 13.7915, -1.4839], [-5.9482, 7.9155, -1.5045], [-3.9355, 5.8925, -1.4801], [-3.9657, 9.8595, -4.4499], [-1.9831, 7.8944, -4.464], [-1.9788, 11.8147, -7.4506], [0.0034, 9.8595, -7.4541], [-3.9222, 5.8799, 1.4711], [-1.9378, 3.9137, 1.5105], [-1.9919, 7.8875, -1.4918], [-0.0099, 5.9275, -1.4839], [-0.0031, 9.8595, -4.4552], [1.9827, 7.9013, -4.4617], [1.9857, 11.8178, -7.4424], [3.9688, 9.8595, -7.4705], [-0.0032, 5.9304, -10.43], [1.9541, 3.9439, -10.4262], [1.976, 7.8868, -1.4832], [3.9034, 5.8589, -13.4113], [3.9882, 9.8595, -4.4154], [5.9498, 7.9178, -4.4487], [-5.95, 7.9059, 4.4681], [-3.9842, 5.9726, -7.4521], [-3.9777, 9.8595, 1.4807], [-1.9922, 7.8993, 1.468], [-1.9919, 11.8315, -1.4918], [-0.0031, 9.8595, -1.4924], [-0.0013, 13.7774, -4.4297], [1.9826, 11.8178, -4.4617], [-0.0042, 9.8595, -10.4332], [1.9744, 7.8895, -10.4271], [1.976, 11.8322, -1.4833], [3.9619, 9.8595, -13.4124], [-0.0033, 13.7886, -10.43], [1.9744, 11.8296, -10.4271]]}}}}, "for reference, copper's vacancy, calculated alike": {"migration barrier, eV": {"r²SCAN": 0.81, "PBEsol": 0.82, "RPBE": 0.69}, "activation energy, with its formation, eV": {"r²SCAN": 1.96, "PBEsol": 2.07, "RPBE": 1.68}}, "run_times": ["r²SCAN relaxation of the crystal, and its stresses in each functional, in our DFT code (3 atoms): 110 s on 16 vCPUs (AMD EPYC).", "r²SCAN relaxation in our DFT code (96 atoms): 26 s on 16 vCPUs (AMD EPYC).", "r²SCAN single point, with a search for lower electronic states, in our DFT code (96 atoms): 532 s on 16 vCPUs (AMD EPYC).", "PBEsol single point, with a search for lower electronic states, in our DFT code (96 atoms): 194 s on 16 vCPUs (AMD EPYC).", "RPBE single point, with a search for lower electronic states, in our DFT code (96 atoms): 178 s on 16 vCPUs (AMD EPYC).", "r²SCAN vibrations in our DFT code, 5 runs (95 to 96 atoms): 18 to 1,920 s each on one H200.", "search for forms and paths on a learned potential (95 atoms): 846 s on 16 vCPUs (AMD EPYC).", "r²SCAN single points on proposed structures in our DFT code, 2 runs (95 atoms): 219 to 516 s each on 16 vCPUs (AMD EPYC).", "r²SCAN relaxation in our DFT code, 7 runs (95 atoms): 11 to 19 s each on one H200.", "r²SCAN climbing-image elastic band in our DFT code, 6 runs (95 atoms): 28 to 63 s each on one H200.", "r²SCAN single point, with a search for lower electronic states, in our DFT code, 7 runs (95 atoms): 22 to 28 s each on one H200.", "PBEsol single point, with a search for lower electronic states, in our DFT code, 7 runs (95 atoms): 13 to 26 s each on one H200.", "RPBE single point, with a search for lower electronic states, in our DFT code, 7 runs (95 atoms): 15 to 19 s each on one H200."]}